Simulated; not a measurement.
{"series": "Adsorption of F on monoclinic HfO₂(-111)", "what_changes": "how the surface is ended", "about": "These values are gathered from the members' own records, and the series may have further members that aren't given here. A pair of members is compared in the methods that have both. The methods disagree on it if two put it in opposite orders, each by more than any stated margin, and it's otherwise too close to tell if one is within that margin. Signs are counted likewise. A percentage is null where the mean size is within the margin. Agreement between methods doesn't show that they're right.", "quantities": [{"quantity": "adsorption energy, in eV", "methods_and_checks": ["Plane-wave PAW DFT, with one adsorbate in a periodic slab's cell. A learned potential proposed the poses, r²SCAN+rVV10 relaxed the best, and the other functionals took its lowest structure, which they relaxed again on metals and left as it was elsewhere, so another form may be lower in them. Each value is for the lowest structure found in which the adsorbate stays whole, counted from the clean slab and the free adsorbate, and is negative for binding. A member that reacted in every start, or in effect in its lowest structure, is missing. Reactions weren't searched for and no barrier was calculated, so a member with no remark on a lower product may be only metastable too. Members can also differ in their cell, as each one's coverage shows, and unlike surfaces in their slab's thickness and in how fully they're ended."], "members": [{"member": "bare monoclinic HfO₂(-111)", "note": "0.8 per nm²; F bonded to the surface's Hf at 2.04 Å; its class is unchecked against measurements", "r²SCAN+rVV10": -3.22, "rev-vdW-DF2": -3.19, "RPBE-D3": -2.83, "HSE06-D3": -2.85, "ωB97M-V": -3.03}, {"member": "chlorinated monoclinic HfO₂(-111), with 2.3 terminal Cl and 6.9 bridging Cl per nm²", "note": "0.8 per nm²; F bonded to the surface's Hf at 2.14 Å, reaching below the outermost atoms; its class is unchecked against measurements", "r²SCAN+rVV10": -3.25, "rev-vdW-DF2": -3.43, "RPBE-D3": -2.9, "HSE06-D3": -2.8, "ωB97M-V": -2.98}, {"member": "fluorinated monoclinic HfO₂(-111), with 18.3 F per nm²", "note": "0.8 per nm²; F bonded to the surface's Hf at 2.06 Å, with 4 Hf–O and 2 Hf–F bonds of the slab opened, reaching below the outermost atoms; counted from a metastable form of the clean slab; its class is unchecked against measurements", "r²SCAN+rVV10": -2.05, "rev-vdW-DF2": -2.39, "RPBE-D3": -2.37, "HSE06-D3": -1.74, "ωB97M-V": -1.54}, {"member": "hydroxylated monoclinic HfO₂(-111), with 2.3 terminal OH and 2.3 bridging OH per nm²", "note": "0.8 per nm²; F bonded to the surface's Hf at 2.03 Å, hydrogen-bonded; its class is unchecked against measurements", "r²SCAN+rVV10": -2.98, "rev-vdW-DF2": -3.04, "RPBE-D3": -2.59, "HSE06-D3": -2.55, "ωB97M-V": -2.54}, {"member": "hydroxylated monoclinic HfO₂(-111), with 2.3 terminal OH, 2.3 bridging OH and 2.3 H₂O per nm²", "note": "0.8 per nm²; F bonded to the surface's Hf at 2.00 Å, hydrogen-bonded; its class is unchecked against measurements", "r²SCAN+rVV10": -2.77, "rev-vdW-DF2": -2.87, "RPBE-D3": -2.52, "HSE06-D3": -2.36, "ωB97M-V": -2.28}], "agreement": {"margin": 0.05, "all methods": {"on_each_member's_sign": {"agree": 5, "disagree": 0}, "on_each_pair's_order": {"agree": 9, "disagree": 0, "too_close_to_tell": 1}}, "rev-vdW-DF2 against r²SCAN+rVV10": {"on_each_member's_sign": {"agree": 5, "disagree": 0}, "on_each_pair's_order": {"agree": 9, "disagree": 0, "too_close_to_tell": 1}, "mean_difference": -0.13, "mean_absolute_difference_as_percent_of_the_mean_size": 5.0, "mean_absolute_difference_in_changes_between_members_as_percent_of_their_mean_size": 30.2}, "RPBE-D3 against r²SCAN+rVV10": {"on_each_member's_sign": {"agree": 5, "disagree": 0}, "on_each_pair's_order": {"agree": 9, "disagree": 0, "too_close_to_tell": 1}, "mean_difference": 0.212, "mean_absolute_difference_as_percent_of_the_mean_size": 11.9, "mean_absolute_difference_in_changes_between_members_as_percent_of_their_mean_size": 54.7}, "HSE06-D3 against r²SCAN+rVV10": {"on_each_member's_sign": {"agree": 5, "disagree": 0}, "on_each_pair's_order": {"agree": 9, "disagree": 0, "too_close_to_tell": 1}, "mean_difference": 0.394, "mean_absolute_difference_as_percent_of_the_mean_size": 13.8, "mean_absolute_difference_in_changes_between_members_as_percent_of_their_mean_size": 11.9}, "ωB97M-V against r²SCAN+rVV10": {"on_each_member's_sign": {"agree": 5, "disagree": 0}, "on_each_pair's_order": {"agree": 9, "disagree": 0, "too_close_to_tell": 1}, "mean_difference": 0.38, "mean_absolute_difference_as_percent_of_the_mean_size": 13.3, "mean_absolute_difference_in_changes_between_members_as_percent_of_their_mean_size": 30.2}}}]}